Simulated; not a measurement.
{"property": "how strain changes a point defect's energies", "host": "crystalline InGaZnO4 with Ga and Zn ordered", "formula": "InGaZnO4", "defect": "a vacancy of In", "symbol": "v_In", "method": "Plane-wave PAW DFT, in a supercell of 168 sites with one k-point away from Γ, Gaussian smearing of 0.01 eV and no symmetry, at 0 K and without vibrations, dispersion or spin–orbit coupling. Each charge starts from its own lowest site, structure and spin, which a search of many sites, rebonded shapes and random moves had found in r²SCAN and HSE06, without strain and with an older build. HSE06 relaxed the atoms to 0.005 eV/Å without strain, and to 0.01 at each strain of the series. DD-r²SCAN, r²SCAN and HSEsol each moved the atoms again, without strain. Each method has its own lattice and elastic constants, and its cutoff's middle is 510 eV in HSE06, 570 eV in DD-r²SCAN, 570 eV in r²SCAN and 570 eV in HSEsol. DD-r²SCAN is a dielectric-dependent global hybrid on r²SCAN, whose 24.7% of exact exchange is the inverse of r²SCAN's optical permittivity. Each relaxed cell was searched for lower electronic states, with an open shell's net spin held. A strained one starts from the unstrained structure and magnetic order, so another form may come lower under strain. Dipoles come from the stress less the perfect supercell's, averaged over the defect's own symmetry. Charged formation energies have Kumagai and Oba's correction, with r²SCAN's static permittivity and its slope in the strain. Their dipoles take the band edge's own slope, in place of the program's estimated offset.", "known_error": "Against measurements, and as a share of their mean size, HSE06 missed the volumes of 12 dopants in Si, Ge, GaAs and diamond by 20% on average, the pressure shifts of 16 levels in Si, Ge, GaAs and InP by 19%, and the traceless dipoles of 6 defects in Si and diamond by 26%, with every clear sign right. Most of those levels' shifts are largely the band's own. No other host was checked, and so no oxide or nitride.", "definitions": "Strain and stress are positive in tension. The conventional cell's a lies along x and its b in the plane of x and y, and tensors are listed as xx, yy, zz, yz, xz and xy. The elastic dipole is minus the formation energy's slope in the strain, with the atoms' chemical potentials fixed. The relaxation volume is that energy's slope in the pressure, where 1 Å³ is 6.24 meV/GPa. It's the crystal's change of volume at a fixed number of sites. An atom's listed neighbours are only its nearest, and may leave out bonds that are over about a tenth longer. So these volumes and the series leave out the new site that a vacancy's atom may take elsewhere, which its formation volume and enthalpy would include. A charged defect's values depend on where its electrons go, and have the Fermi level tied to the valence band's top unless they name the conduction band. Where a strain splits either edge, dipoles and slopes take its mean, while the series takes the highest valence state and the lowest conduction one. Under biaxial strain the crystal is a film on the named plane with a free face, and under uniaxial stress a bar along the named direction with free sides, both by linear elasticity. The values hold only for the printed form and its copies under the host's symmetry. Any form on an unlike site or along an unlike bond wasn't strained, though it can lie close in energy and have slopes of the other sign.", "notes": ["At the charge 0: The search had doubts of its own about this state, such as a rearranged host or a poor fit to a point charge.", "All the methods share a supercell and k-point that needn't have the host's symmetry. Where an unpaired electron has nearly equal orbitals to choose from, that can pick one or turn the dipole.", "r²SCAN has no value for the charge -2, since its spin was shared out differently.", "In HSE06 the correction for the charge's images gives +3 Å³ of the relaxation volume of the charge -3, which is less sure for that."], "host_crystal": {"space_group": "P2/m", "a_b_c_Å": {"HSE06": [5.751, 3.292, 8.862], "DD-r²SCAN": [5.718, 3.272, 8.774], "r²SCAN": [5.758, 3.296, 8.828], "HSEsol": [5.709, 3.269, 8.758]}, "β_in_HSE06_degrees": 103.1, "volume_per_atom_Å3": {"HSE06": 11.67, "DD-r²SCAN": 11.42, "r²SCAN": 11.65, "HSEsol": 11.37}, "bulk_modulus_GPa": {"HSE06": 171, "DD-r²SCAN": 189, "r²SCAN": 176, "HSEsol": 187}, "elastic_constants_in_HSE06_GPa": {"C11": 278, "C12": 146, "C13": 133, "C15": 8, "C22": 283, "C23": 132, "C25": -10, "C33": 206, "C35": 2, "C44": 73, "C46": -11, "C55": 71, "C66": 66}, "band_gap_eV": {"HSE06": 3.03, "DD-r²SCAN": 4.2, "r²SCAN": 1.79, "HSEsol": 3.04}, "gap_under_pressure_meV_per_GPa": {"HSE06": 23.1, "DD-r²SCAN": 23.0, "r²SCAN": 19.7, "HSEsol": 22.7}, "dipole_to_add_per_unit_charge_for_the_conduction_band_in_HSE06_eV": [6.1, 8.3, 1.0, 0.0, 0.0, 0.0]}, "states": [{"charge": 0, "net_spin_μB": 1, "structure_in_HSE06": {"point_group_within_0.04_Å": "1", "in_words": "One O lies between the sites, with 1 O at 1.30 Å. A second has the same distances. A site of In, which in the perfect crystal has 6 neighbours at a mean 2.19 Å, is empty, with 4 O at 2.28 to 2.61 Å from its middle. A site of O, which in the perfect crystal has 4 neighbours at a mean 2.12 Å, is empty, with 1 Zn at 2.21 Å and 2 In at 2.32 to 2.36 Å from its middle. A site of O, which in the perfect crystal has 4 neighbours at a mean 2.15 Å, is empty, with 1 Ga at 2.21 Å and 2 In at 2.37 to 2.40 Å from its middle. The host's other largest moves are O by 0.50 Å and O by 0.40 Å. The largest moments, in μB, are 0.48 on O and 0.46 on O.", "nearest_atoms_Å": ["O -0.76 0.04 0.29", "O 0.36 -0.61 0.32", "Zn -1.43 0.73 2.31", "Ga 1.33 -0.85 2.43", "O 2.49 0.69 -1.92", "In -2.42 -1.02 -1.06", "In 0.34 -2.56 -1.10", "In -2.44 2.51 -1.11", "O -0.63 2.52 -2.09", "In 3.45 -0.85 -1.02", "O 3.08 -0.88 2.00", "O 1.53 2.57 0.34", "O -0.71 -1.18 -2.24"]}, "Bader_charges_and_volumes_in_HSE06": "O -0.40 e and 12.5 Å³; O -0.38 e and 12.3 Å³; the perfect host's Ga +1.99 e and 8.0 Å³; the perfect host's In +1.98 e and 11.6 Å³; the perfect host's O -1.33 e and 13.1 Å³; the perfect host's Zn +1.35 e and 9.8 Å³", "elastic_dipole_eV": {"HSE06": [4.5, 4.0, 12.6, 3.5, 2.1, 2.3], "DD-r²SCAN": [3.7, 2.9, 11.6, 3.8, 2.2, 2.5], "r²SCAN": [2.4, 1.6, 8.7, 3.7, 2.1, 2.3], "HSEsol": [3.8, 3.3, 11.0, 3.6, 2.0, 2.4]}, "relaxation_volume_Å3": {"HSE06": 8.1, "DD-r²SCAN": 6.3, "r²SCAN": 4.7, "HSEsol": 6.1}, "slopes_of_the_formation_energy": {"meV_per_%_of_biaxial_strain": {"(0 0 1)": {"HSE06": 75, "DD-r²SCAN": 75, "r²SCAN": 66, "HSEsol": 62}}, "meV_per_%_of_strain_under_uniaxial_stress": {"[1 0 0]": {"HSE06": 26, "DD-r²SCAN": 23, "r²SCAN": 21, "HSEsol": 21}}}}, {"charge": -2, "net_spin_μB": 1, "structure_in_HSE06": {"point_group_within_0.04_Å": "m", "in_words": "A site of In, which in the perfect crystal has 6 neighbours at a mean 2.19 Å, is empty, with 6 O at 2.38 to 2.47 Å from its middle. The largest moments, in μB, are 0.88 on O.", "nearest_atoms_Å": ["O 2.09 0.01 -1.15", "O -2.15 0.00 1.08", "O 1.08 -1.81 1.19", "O 1.09 1.82 1.20", "O -1.08 1.85 -1.23", "O -1.08 -1.85 -1.24"]}, "elastic_dipole_eV": {"HSE06": [1.5, 4.5, 1.2, 0.0, 1.7, 0.0], "DD-r²SCAN": [1.0, 4.0, 1.8, 0.0, 2.0, 0.0], "HSEsol": [1.2, 3.9, 0.9, 0.0, 1.9, 0.0]}, "relaxation_volume_Å3": {"HSE06": 1.9, "DD-r²SCAN": 1.8, "HSEsol": 1.5}, "relaxation_volume_with_the_Fermi_level_at_the_conduction_band_Å3": {"HSE06": -5.5, "DD-r²SCAN": -5.6, "HSEsol": -5.8}, "slopes_of_the_formation_energy": {"meV_per_%_of_biaxial_strain": {"(0 0 1)": {"HSE06": -47, "DD-r²SCAN": -29, "HSEsol": -42}}, "meV_per_%_of_strain_under_uniaxial_stress": {"[1 0 0]": {"HSE06": 6, "DD-r²SCAN": 14, "HSEsol": 8}}}}, {"charge": -3, "net_spin_μB": 0, "structure_in_HSE06": {"point_group_within_0.1_Å": "2/m", "in_words": "A site of In, which in the perfect crystal has 6 neighbours at a mean 2.19 Å, is empty, with 6 O at 2.42 to 2.50 Å from its middle.", "nearest_atoms_Å": ["O -2.15 -0.01 1.10", "O 2.15 0.01 -1.08", "O 1.09 -1.86 1.23", "O -1.09 1.86 -1.21", "O -1.10 -1.87 -1.23", "O 1.10 1.87 1.25"]}, "elastic_dipole_eV": {"HSE06": [2.7, 5.1, -0.3, 0.0, 1.0, 0.0], "DD-r²SCAN": [2.0, 4.4, 0.4, 0.0, 1.4, 0.0], "r²SCAN": [0.5, 2.6, -2.1, 0.0, 1.9, 0.0], "HSEsol": [2.2, 4.7, -0.3, 0.0, 1.2, 0.0]}, "relaxation_volume_Å3": {"HSE06": 1.6, "DD-r²SCAN": 1.5, "r²SCAN": -0.2, "HSEsol": 1.4}, "relaxation_volume_with_the_Fermi_level_at_the_conduction_band_Å3": {"HSE06": -9.5, "DD-r²SCAN": -9.5, "r²SCAN": -9.7, "HSEsol": -9.5}, "slopes_of_the_formation_energy": {"meV_per_%_of_biaxial_strain": {"(0 0 1)": {"HSE06": -83, "DD-r²SCAN": -60, "r²SCAN": -59, "HSEsol": -73}}, "meV_per_%_of_strain_under_uniaxial_stress": {"[1 0 0]": {"HSE06": -11, "DD-r²SCAN": -2, "r²SCAN": -2, "HSEsol": -5}}}}], "levels": [{"transition": "(0/-2)", "above_the_valence_band_eV": {"HSE06": 1.42, "DD-r²SCAN": 1.73, "HSEsol": 1.38}, "growth_of_its_distance_from_the_valence_band_meV_per_GPa": {"HSE06": -19, "DD-r²SCAN": -14, "HSEsol": -14}, "growth_of_its_distance_from_the_conduction_band_meV_per_GPa": {"HSE06": 42, "DD-r²SCAN": 37, "HSEsol": 37}}, {"transition": "(-2/-3)", "above_the_valence_band_eV": {"HSE06": 1.5, "DD-r²SCAN": 2.15, "HSEsol": 1.38}, "growth_of_its_distance_from_the_valence_band_meV_per_GPa": {"HSE06": -2, "DD-r²SCAN": -2, "HSEsol": 0}, "growth_of_its_distance_from_the_conduction_band_meV_per_GPa": {"HSE06": 25, "DD-r²SCAN": 25, "HSEsol": 23}}], "agreement_of_the_methods": "Each of the defect's volumes and slopes has 3 to 4 methods. Of the 14 that aren't close to zero, they differ on the sign of 1 (the volume of the charge -3), and their range is a median 25% of the largest size. They agree on the order of the charges' volumes.", "series_in_HSE06": {"hydrostatic_pressure": {"volume_change_%": [-1.5, 0.0, 1.5], "pressure_GPa": [2.68, 0.0, -2.45], "band_gap_eV": [3.092, 3.032, 2.974], "charge_0": {"change_in_formation_energy_meV": [112, 0, -143], "mean_distance_from_an_empty_site_of_In_to_its_neighbours_less_any_that_has_left_its_site_Å": [2.402, 2.436, 2.468]}, "charge_-2": {"change_in_formation_energy_meV": [29, 0, -39], "mean_distance_from_an_empty_site_of_In_to_its_neighbours_Å": [2.405, 2.433, 2.459]}, "charge_-3": {"change_in_formation_energy_meV": [23, 0, -35], "mean_distance_from_an_empty_site_of_In_to_its_neighbours_Å": [2.44, 2.465, 2.488]}, "(0/-2)_above_the_valence_band_eV": [1.381, 1.422, 1.474], "(-2/-3)_above_the_valence_band_eV": [1.49, 1.496, 1.5]}, "biaxial_strain_on_(0 0 1)": {"strain_%": [-2.0, -1.0, 0.0, 1.0, 2.0], "stress_GPa": [-5.47, -2.64, 0.0, 2.47, 4.77], "volume_change_per_unit_strain": 0.71, "band_gap_eV": [3.303, 3.166, 3.032, 2.904, 2.783], "rise_of_the_valence_top_beyond_its_mean_slope_meV": [0, 0, 0, -1, -5], "charge_0": {"change_in_formation_energy_meV": [-268, -103, 0, 48, 41], "mean_distance_from_an_empty_site_of_In_to_its_neighbours_less_any_that_has_left_its_site_Å": [2.382, 2.409, 2.436, 2.46, 2.484]}, "charge_-2": {"change_in_formation_energy_meV": [-20, 16, 0, -56, -136], "mean_distance_from_an_empty_site_of_In_to_its_neighbours_Å": [2.38, 2.408, 2.433, 2.454, 2.473]}, "charge_-3": {"change_in_formation_energy_meV": [26, 40, 0, -84, -198], "mean_distance_from_an_empty_site_of_In_to_its_neighbours_Å": [2.41, 2.439, 2.465, 2.487, 2.509]}, "(0/-2)_above_the_valence_band_eV": [1.547, 1.482, 1.422, 1.37, 1.334], "(-2/-3)_above_the_valence_band_eV": [1.542, 1.519, 1.496, 1.468, 1.434], "notes": ["At -2%, the two levels of the charge -2 are in reverse order, so it isn't stable at any Fermi level there."]}, "uniaxial_stress_along_[1 0 0]": {"strain_%": [-1.0, 0.0, 1.0], "stress_GPa": [-1.73, 0.0, 1.7], "volume_change_per_unit_strain": 0.24, "band_gap_eV": [3.063, 3.032, 3.002], "charge_0": {"change_in_formation_energy_meV": [-34, 0, 20], "mean_distance_from_an_empty_site_of_In_to_its_neighbours_less_any_that_has_left_its_site_Å": [2.428, 2.436, 2.443]}, "charge_-2": {"change_in_formation_energy_meV": [-15, 0, 3], "mean_distance_from_an_empty_site_of_In_to_its_neighbours_Å": [2.424, 2.433, 2.441]}, "charge_-3": {"change_in_formation_energy_meV": [-2, 0, -12], "mean_distance_from_an_empty_site_of_In_to_its_neighbours_Å": [2.456, 2.465, 2.473]}, "(0/-2)_above_the_valence_band_eV": [1.432, 1.422, 1.414], "(-2/-3)_above_the_valence_band_eV": [1.509, 1.496, 1.481]}}, "run_times": ["HSE06 relaxation and search for lower states of the perfect supercell, in the DFT code (168 atoms): 39 s on one H100.", "HSE06 relaxation and search for lower states, in the DFT code, 3 runs (167 atoms): 30 to 49 s each on one H200.", "HSE06 relaxations and searches for lower states under strain of the perfect supercell, in the DFT code, 3 runs (168 atoms): 62 to 110 s each on one H200.", "HSE06 relaxations and searches for lower states under strain, in the DFT code, 3 runs (167 atoms): 217 to 266 s each on one H200.", "DD-r²SCAN relaxation and search for lower states of the perfect supercell, in the DFT code (168 atoms): 48 s on one H200.", "DD-r²SCAN relaxation and search for lower states, in the DFT code, 3 runs (167 atoms): 43 to 68 s each on one H200.", "r²SCAN relaxation and search for lower states of the perfect supercell, in the DFT code (168 atoms): 88 s on 16 vCPUs (AMD EPYC).", "r²SCAN relaxation and search for lower states, in the DFT code, 3 runs (167 atoms): 146 to 403 s each on 16 vCPUs (AMD EPYC).", "HSEsol relaxation and search for lower states of the perfect supercell, in the DFT code (168 atoms): 53 s on one H200.", "HSEsol relaxation and search for lower states, in the DFT code, 3 runs (167 atoms): 55 to 65 s each on one H200."]}